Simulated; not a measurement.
{"series": "Pairs of a vacancy of O with a defect on a site of O in rock-salt MgO, at the charge +1", "what_changes": "the partner", "about": "These values are gathered from the members' own records, and the series may have further members that aren't given here. A pair of members is compared in the methods that have both. The methods disagree on it if two put it in opposite orders, each by more than any stated margin, and it's otherwise too close to tell if one is within that margin. Signs are counted likewise. A percentage is null where the mean size is within the margin. Agreement between methods doesn't show that they're right.", "quantities": [{"quantity": "the relaxation volume with the Fermi level tied to the conduction band's edge, in Å³", "methods_and_checks": ["Plane-wave PAW DFT, from supercells' stresses, with each method on its own lattice. Against measurements, and as a share of their mean size, HSE06 missed the volumes of 12 dopants in Si, Ge, GaAs and diamond by 20% on average, the pressure shifts of 16 levels in Si, Ge, GaAs and InP by 19%, and the traceless dipoles of 6 defects in Si and diamond by 26%, with every clear sign right. Most of those levels' shifts are largely the band's own. No other host was checked, and so no oxide or nitride."], "members": [{"member": "N on a site of O", "HSE06": 17.7, "DD-r²SCAN": 17.6, "r²SCAN": 17.3}, {"member": "a vacancy of O", "HSE06": 14.8, "DD-r²SCAN": 14.8, "r²SCAN": 14.5}], "agreement": {"margin": 0.7, "all methods": {"on_each_member's_sign": {"agree": 2, "disagree": 0}, "on_each_pair's_order": {"agree": 1, "disagree": 0}}, "DD-r²SCAN against HSE06": {"on_each_member's_sign": {"agree": 2, "disagree": 0}, "on_each_pair's_order": {"agree": 1, "disagree": 0}, "mean_difference": -0.05, "mean_absolute_difference_as_percent_of_the_mean_size": 0.3, "mean_absolute_difference_in_changes_between_members_as_percent_of_their_mean_size": 3.4}, "r²SCAN against HSE06": {"on_each_member's_sign": {"agree": 2, "disagree": 0}, "on_each_pair's_order": {"agree": 1, "disagree": 0}, "mean_difference": -0.35, "mean_absolute_difference_as_percent_of_the_mean_size": 2.2, "mean_absolute_difference_in_changes_between_members_as_percent_of_their_mean_size": 3.4}}}]}